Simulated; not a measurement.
{"property": "how strain changes a point defect's energies", "host": "wurtzite GaN", "formula": "GaN", "defect": "As on a site of N paired with Fe on a site of Ga", "symbol": "As_N–Fe_Ga", "method": "Plane-wave PAW DFT, in a supercell of 300 sites with one k-point at Γ, Gaussian smearing of 0.01 eV and no symmetry, at 0 K and without vibrations, dispersion or spin–orbit coupling. Each charge starts from its own lowest site, structure and spin, which a search of many sites, rebonded shapes and random moves had found in r²SCAN and HSE06, without strain and with an older build. HSE06 relaxed the atoms to 0.005 eV/Å without strain, and to 0.01 at each strain of the series. DD-r²SCAN and r²SCAN each moved the atoms again, without strain. Each method has its own lattice and elastic constants, and its cutoff's middle is 510 eV in HSE06, 570 eV in DD-r²SCAN and 570 eV in r²SCAN. DD-r²SCAN is a dielectric-dependent global hybrid on r²SCAN, whose 18.4% of exact exchange is the inverse of r²SCAN's optical permittivity. G₀W₀ gives only the slope of the host's gap, on r²SCAN's orbitals and lattice and among 6×6×2 k-points, and warned that its gap or screening isn't converged. Each relaxed cell was searched for lower electronic states, with an open shell's net spin held. A strained one starts from the unstrained structure and magnetic order, so another form may come lower under strain. Dipoles come from the stress less the perfect supercell's, averaged over the defect's own symmetry. Charged formation energies have Kumagai and Oba's correction, with r²SCAN's static permittivity and its slope in the strain. Their dipoles take the band edge's own slope, in place of the program's estimated offset.", "known_error": "Against measurements, and as a share of their mean size, HSE06 missed the volumes of 12 dopants in Si, Ge, GaAs and diamond by 20% on average, the pressure shifts of 16 levels in Si, Ge, GaAs and InP by 19%, and the traceless dipoles of 6 defects in Si and diamond by 26%, with every clear sign right. Most of those levels' shifts are largely the band's own. No other host was checked, and so no oxide or nitride.", "definitions": "Strain and stress are positive in tension. The conventional cell's a lies along x and its b in the plane of x and y, and tensors are listed as xx, yy, zz, yz, xz and xy. The elastic dipole is minus the formation energy's slope in the strain, with the atoms' chemical potentials fixed. The relaxation volume is that energy's slope in the pressure, where 1 Å³ is 6.24 meV/GPa. It's the crystal's change of volume at a fixed number of sites. An atom's listed neighbours are only its nearest, and may leave out bonds that are over about a tenth longer. A charged defect's values depend on where its electrons go, and have the Fermi level tied to the valence band's top unless they name the conduction band. Where a strain splits either edge, dipoles and slopes take its mean, while the series takes the highest valence state and the lowest conduction one. Under biaxial strain the crystal is a film on the named plane with a free face, and under uniaxial stress a bar along the named direction with free sides, both by linear elasticity. Slopes are for the printed orientation under each equivalent plane or direction. The series takes at each sign the one that lowers the energy most, as if the defect could turn. Each charge is oriented and turned by itself, so the difference of two charges' printed slopes needn't be a level's. The values hold only for the printed form and its copies under the host's symmetry. Any form on an unlike site or along an unlike bond (basal instead of along c, or the reverse) wasn't strained, though it can lie close in energy and have slopes of the other sign.", "notes": ["By the search it can also take the charge +2, at which it wasn't strained."], "host_crystal": {"space_group": "P6_3mc", "a_b_c_Å": {"HSE06": [3.185, 3.185, 5.178], "DD-r²SCAN": [3.171, 3.171, 5.157], "r²SCAN": [3.184, 3.184, 5.184]}, "volume_per_atom_Å3": {"HSE06": 11.37, "DD-r²SCAN": 11.23, "r²SCAN": 11.38}, "bulk_modulus_GPa": {"HSE06": 199, "DD-r²SCAN": 209, "r²SCAN": 196}, "elastic_constants_in_HSE06_GPa": {"C11": 368, "C12": 134, "C13": 96, "C33": 402, "C44": 101, "C66": 117}, "band_gap_eV": {"HSE06": 3.22, "DD-r²SCAN": 3.81, "r²SCAN": 2.37}, "gap_under_pressure_meV_per_GPa": {"HSE06": 38.6, "DD-r²SCAN": 37.6, "r²SCAN": 35.7, "G₀W₀": 46.2}, "dipole_to_add_per_unit_charge_for_the_conduction_band_in_HSE06_eV": [5.9, 5.9, 11.2, 0.0, 0.0, 0.0]}, "states": [{"charge": 1, "net_spin_μB": 4, "structure_in_HSE06": {"point_group_within_0.04_Å": "3m", "in_words": "One Fe has 3 N at 1.91 Å and 1 As at 2.29 Å, and lies 0.52 Å from a site of Ga, which in the perfect crystal has 4 neighbours at a mean 1.95 Å. One As has 1 Fe at 2.29 Å and 3 Ga at 2.31 Å, and lies 0.18 Å from a site of N, which in the perfect crystal has 4 neighbours at a mean 1.95 Å. The host's other largest moves are Ga by 0.31 Å, Ga by 0.31 Å and Ga by 0.31 Å. The largest moments, in μB, are 3.57 on Fe, -0.16 on As, 0.12 on N and 0.12 on N.", "nearest_atoms_Å": ["Fe 0.00 0.00 -1.15", "As 0.00 0.00 1.15", "N 1.65 0.95 -1.30", "N -1.65 0.95 -1.30", "N 0.00 -1.91 -1.30", "Ga 1.85 1.07 2.03", "Ga -1.85 1.07 2.03", "Ga 0.00 -2.14 2.03"]}, "Bader_charges_and_volumes_in_HSE06": "Fe +1.36 e and 9.5 Å³; As -0.68 e and 21.6 Å³; the perfect host's Ga +1.69 e and 9.1 Å³; the perfect host's N -1.69 e and 13.7 Å³", "elastic_dipole_eV": {"HSE06": [24.1, 24.1, 10.6, 0.0, 0.0, 0.0], "DD-r²SCAN": [25.3, 25.3, 11.2, 0.0, 0.0, 0.0], "r²SCAN": [23.5, 23.5, 10.7, 0.0, 0.0, 0.0]}, "relaxation_volume_Å3": {"HSE06": 15.8, "DD-r²SCAN": 15.8, "r²SCAN": 15.7}, "relaxation_volume_with_the_Fermi_level_at_the_conduction_band_Å3": {"HSE06": 22.0, "DD-r²SCAN": 21.8, "r²SCAN": 21.4}, "slopes_of_the_formation_energy": {"meV_per_%_of_biaxial_strain": {"(0 0 1)": {"HSE06": -432, "DD-r²SCAN": -452, "r²SCAN": -419}}, "meV_per_%_of_strain_under_uniaxial_stress": {"[1 0 0], [1 1 0], [0 1 0]": {"HSE06": -147, "DD-r²SCAN": -152, "r²SCAN": -142}}}}, {"charge": 0, "net_spin_μB": 5, "structure_in_HSE06": {"point_group_within_0.04_Å": "3m", "in_words": "One Fe has 3 N at 1.95 Å and 1 As at 2.30 Å, and lies 0.48 Å from a site of Ga, which in the perfect crystal has 4 neighbours at a mean 1.95 Å. One As has 3 Ga at 2.27 Å and 1 Fe at 2.30 Å, and lies on a site of N, which in the perfect crystal has 4 neighbours at a mean 1.95 Å. The largest moments, in μB, are 3.90 on Fe, 0.18 on As, 0.16 on N and 0.16 on N.", "nearest_atoms_Å": ["Fe 0.00 0.00 -1.15", "As 0.00 0.00 1.15", "N 1.68 0.97 -1.40", "N -1.68 0.97 -1.40", "N 0.00 -1.94 -1.40", "Ga -1.82 1.05 2.01", "Ga 0.00 -2.10 2.01", "Ga 1.82 1.05 2.01"]}, "Bader_charges_and_volumes_in_HSE06": "Fe +1.42 e and 9.5 Å³; As -0.99 e and 22.2 Å³", "elastic_dipole_eV": {"HSE06": [22.5, 22.5, 19.8, 0.0, 0.0, 0.0], "DD-r²SCAN": [23.5, 23.5, 20.6, 0.0, 0.0, 0.0], "r²SCAN": [21.8, 21.8, 19.6, 0.0, 0.0, 0.0]}, "relaxation_volume_Å3": {"HSE06": 17.4, "DD-r²SCAN": 17.3, "r²SCAN": 17.2}, "slopes_of_the_formation_energy": {"meV_per_%_of_biaxial_strain": {"(0 0 1)": {"HSE06": -354, "DD-r²SCAN": -370, "r²SCAN": -345}}, "meV_per_%_of_strain_under_uniaxial_stress": {"[1 0 0], [1 1 0], [0 1 0]": {"HSE06": -120, "DD-r²SCAN": -125, "r²SCAN": -116}}}}, {"charge": -1, "net_spin_μB": 4, "structure_in_HSE06": {"point_group_within_0.04_Å": "m", "in_words": "One Fe has 3 N at 1.99 to 2.08 Å and 1 As at 2.31 Å, and lies 0.56 Å from a site of Ga, which in the perfect crystal has 4 neighbours at a mean 1.95 Å. One As has 3 Ga at 2.25 to 2.26 Å and 1 Fe at 2.31 Å, and lies 0.19 Å from a site of N, which in the perfect crystal has 4 neighbours at a mean 1.95 Å. The largest moments, in μB, are 3.42 on Fe.", "nearest_atoms_Å": ["Fe 0.00 0.04 -1.15", "As 0.00 -0.04 1.16", "N 1.75 0.96 -1.36", "N -1.75 0.96 -1.36", "N 0.00 -2.02 -1.35", "Ga 0.00 -2.11 2.06", "Ga -1.79 0.99 2.06", "Ga 1.79 0.99 2.06"]}, "Bader_charges_and_volumes_in_HSE06": "Fe +1.12 e and 10.4 Å³; As -1.00 e and 22.1 Å³", "elastic_dipole_eV": {"HSE06": [23.8, 22.7, 23.5, -0.2, 0.0, 0.0], "DD-r²SCAN": [24.8, 23.5, 24.3, -0.2, 0.0, 0.0], "r²SCAN": [22.4, 21.2, 22.9, -0.2, 0.0, 0.0]}, "relaxation_volume_Å3": {"HSE06": 18.8, "DD-r²SCAN": 18.6, "r²SCAN": 18.1}, "relaxation_volume_with_the_Fermi_level_at_the_conduction_band_Å3": {"HSE06": 12.6, "DD-r²SCAN": 12.6, "r²SCAN": 12.4}, "slopes_of_the_formation_energy": {"meV_per_%_of_biaxial_strain": {"(0 0 1)": {"HSE06": -351, "DD-r²SCAN": -365, "r²SCAN": -329}}, "meV_per_%_of_strain_under_uniaxial_stress": {"[1 0 0]": {"HSE06": -127, "DD-r²SCAN": -131, "r²SCAN": -119}, "[1 1 0], [0 1 0]": {"HSE06": -116, "DD-r²SCAN": -119, "r²SCAN": -107}}}}], "levels": [{"transition": "(+1/0)", "above_the_valence_band_eV": {"HSE06": 1.18, "DD-r²SCAN": 1.35, "r²SCAN": 0.95}, "growth_of_its_distance_from_the_valence_band_meV_per_GPa": {"HSE06": 10, "DD-r²SCAN": 9, "r²SCAN": 9}, "growth_of_its_distance_from_the_conduction_band_meV_per_GPa": {"HSE06": 29, "DD-r²SCAN": 28, "r²SCAN": 26}}, {"transition": "(0/-1)", "above_the_valence_band_eV": {"HSE06": 2.65, "DD-r²SCAN": 3.0, "r²SCAN": 2.34}, "growth_of_its_distance_from_the_valence_band_meV_per_GPa": {"HSE06": 9, "DD-r²SCAN": 8, "r²SCAN": 5}, "growth_of_its_distance_from_the_conduction_band_meV_per_GPa": {"HSE06": 30, "DD-r²SCAN": 30, "r²SCAN": 30}}], "agreement_of_the_methods": "Each of the defect's volumes and slopes has 3 methods. Of the 16 that aren't close to zero, they agree on every sign, and their range is a median 7% of the largest size. They agree on the order of the charges' volumes.", "series_in_HSE06": {"hydrostatic_pressure": {"volume_change_%": [-1.5, 0.0, 1.5], "pressure_GPa": [3.09, 0.0, -2.88], "band_gap_eV": [3.341, 3.225, 3.11], "charge_+1": {"change_in_formation_energy_meV": [297, 0, -290], "the_same_at_the_conduction_band_meV": [413, 0, -405], "mean_distance_from_Fe_to_its_3_nearest_N_Å": [1.904, 1.912, 1.92], "mean_distance_from_As_to_its_1_nearest_Fe_Å": [2.281, 2.294, 2.307]}, "charge_0": {"change_in_formation_energy_meV": [328, 0, -320], "mean_distance_from_Fe_to_its_3_nearest_N_Å": [1.942, 1.951, 1.96], "mean_distance_from_As_to_its_3_nearest_Ga_Å": [2.26, 2.269, 2.278]}, "charge_-1": {"change_in_formation_energy_meV": [353, 0, -346], "mean_distance_from_Fe_to_its_3_nearest_N_Å": [2.009, 2.02, 2.03], "mean_distance_from_As_to_its_3_nearest_Ga_Å": [2.247, 2.255, 2.264]}, "(+1/0)_above_the_valence_band_eV": [1.211, 1.18, 1.15], "(0/-1)_above_the_valence_band_eV": [2.674, 2.649, 2.623]}, "biaxial_strain_on_(0 0 1)": {"strain_%": [-2.0, -1.0, 0.0, 1.0, 2.0], "stress_GPa": [-9.77, -4.71, 0.0, 4.37, 8.4], "volume_change_per_unit_strain": 1.52, "band_gap_eV": [3.321, 3.282, 3.225, 3.094, 2.944], "rise_of_the_valence_top_beyond_its_mean_slope_meV": [15, 4, 0, 62, 137], "charge_+1": {"change_in_formation_energy_meV": [889, 438, 0, -365, -709], "the_same_at_the_conduction_band_meV": [985, 495, 0, -496, -990], "mean_distance_from_Fe_to_its_3_nearest_N_Å": [1.883, 1.897, 1.912, 1.927, 1.942], "mean_distance_from_As_to_its_1_nearest_Fe_Å": [2.262, 2.279, 2.294, 2.308, 2.322]}, "charge_0": {"change_in_formation_energy_meV": [714, 356, 0, -352, -699], "mean_distance_from_Fe_to_its_3_nearest_N_Å": [1.922, 1.936, 1.951, 1.967, 1.983], "mean_distance_from_As_to_its_3_nearest_Ga_Å": [2.249, 2.259, 2.269, 2.281, 2.292]}, "charge_-1": {"change_in_formation_energy_meV": [686, 347, 0, -413, -837], "mean_distance_from_Fe_to_its_3_nearest_N_Å": [1.983, 2.001, 2.02, 2.039, 2.059], "mean_distance_from_As_to_its_3_nearest_Ga_Å": [2.237, 2.246, 2.255, 2.266, 2.277]}, "(+1/0)_above_the_valence_band_eV": [1.005, 1.098, 1.18, 1.193, 1.19], "(0/-1)_above_the_valence_band_eV": [2.622, 2.641, 2.649, 2.588, 2.511]}, "uniaxial_stress_along_[1 0 0]_unless_another_is_named": {"strain_%": [-1.0, 0.0, 1.0], "stress_GPa": [-3.15, 0.0, 3.02], "volume_change_per_unit_strain": 0.52, "band_gap_eV": [3.206, 3.225, 3.166], "rise_of_the_valence_top_beyond_its_mean_slope_meV": [39, 0, 36], "charge_+1": {"change_in_formation_energy_meV": [184, 0, -112], "the_same_at_the_conduction_band_meV": [165, 0, -171], "mean_distance_from_Fe_to_its_3_nearest_N_Å": [1.907, 1.912, 1.917], "mean_distance_from_As_to_its_1_nearest_Fe_Å": [2.288, 2.294, 2.299]}, "charge_0": {"change_in_formation_energy_meV": [119, 0, -122], "mean_distance_from_Fe_to_its_3_nearest_N_Å": [1.946, 1.951, 1.956], "mean_distance_from_As_to_its_3_nearest_Ga_Å": [2.266, 2.269, 2.273]}, "charge_-1": {"direction": ["[1 1 0]", null, "[1 0 0]"], "change_in_formation_energy_meV": [72, 0, -164], "mean_distance_from_Fe_to_its_3_nearest_N_Å": [2.013, 2.02, 2.026], "mean_distance_from_As_to_its_3_nearest_Ga_Å": [2.252, 2.255, 2.259]}, "(+1/0)_above_the_valence_band_eV": [1.115, 1.18, 1.17], "(0/-1)_above_the_valence_band_eV": [2.603, 2.649, 2.607]}}, "run_times": ["HSE06 relaxation and search for lower states of the perfect supercell, in the DFT code (300 atoms): 44 s on one H100.", "HSE06 relaxation and search for lower states, in the DFT code, 3 runs (300 atoms): 56 to 110 s each on one H100.", "HSE06 relaxations and searches for lower states under strain of the perfect supercell, in the DFT code, 4 runs (300 atoms): 83 to 145 s each on one H200.", "HSE06 relaxations and searches for lower states under strain, in the DFT code, 3 runs (300 atoms): 373 to 711 s each on one H100.", "DD-r²SCAN relaxation and search for lower states of the perfect supercell, in the DFT code (300 atoms): 58 s on one H200.", "DD-r²SCAN relaxation and search for lower states, in the DFT code, 3 runs (300 atoms): 79 to 152 s each on one H100.", "r²SCAN relaxation and search for lower states of the perfect supercell, in the DFT code (300 atoms): 103 s on 32 vCPUs (AMD EPYC).", "r²SCAN relaxation and search for lower states, in the DFT code, 3 runs (300 atoms): 302 to 707 s each on 32 vCPUs (AMD EPYC 9755)."]}